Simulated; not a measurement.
{"material": "R3m BaTiO₃(11-20) on Cmcm AgCuS(010)", "family": "junctions of semiconductors and insulators", "design": {"substrate": "AgCuS", "film": "BaTiO3 R3m", "fit": 1}, "method": "One abrupt interface between two stoichiometric slabs in vacuum, at 0 K, with the film strained to the substrate. Indices are on the axes of each space group's standard setting. Each crystal was relaxed beforehand in r²SCAN+rVV10 in VASP. The learned potential PET-MAD ranked its faces and endings, and with D3 chose the arrangement, and but for magnetic metals and some other magnets set the film's thinning and inner displacements and each slab's far face, which DFT holds as they are. r²SCAN+rVV10 in our DFT code (PAW, 480 eV, dipole correction) relaxed up to 6 Å on each side of the interface, and the same atoms of each slab alone, for up to three pairs of endings. The values are those of the pair with the highest work of separation less the cost of its two cuts, which is the potential's less what the bare slabs gain in DFT. Band edges are those of the unstrained bulk crystals in HSE06, plus any spin–orbit shift from r²SCAN in VASP, lined up by the atoms' potentials in each slab's middle, and followed to the interface along any field there.", "check_against_measurements": {"summary": "The valence offsets were compared with published measurements on 103 pairs, whatever face was measured, and the conduction offsets on 40, many of them derived from measured gaps. They were 0.91 and 0.93 eV off (root mean square). Half of the valence offsets were within 0.38 eV, but 19 missed by over 1 eV, and the worst by 3.9 eV. Sorted afterwards, those with a face that is said to be made neutral by a partly filled plane, or with a warning of a field, did no better than predicting no change, and those with a gap of over 6 eV were about 1.2 eV off. The work and the dipole are unchecked. About a fifth of the library was added after this comparison: most of its magnets, ordered alloys and semimetals, every crystal of over 24 atoms, and those with Pr, Nd or a noble gas.", "properties": {"valence offset": {"bar": "missed, with a mean error in a change of 0.92 eV, against a bar of 0.35 and 1.76 for predicting no change", "least_change_taken_as_resolved": "0.95 eV"}, "conduction offset": {"bar": "missed, with a mean error in a change of 0.70 eV, against a bar of 0.35 and 1.42 for predicting no change", "least_change_taken_as_resolved": "0.95 eV"}}}, "warnings": ["Nothing tests how far the two crystals would react in time, or whether this interface could be grown. Other faces, endings or oxygen contents can give very different values."], "caution": "Some of these results are doubtful; see the notes after them.", "substrate": {"formula": "AgCuS", "space_group": "Cmcm", "lattice_lengths_A": [3.934, 6.718, 8.112], "face": "(010)", "cells_in_the_ending": 1, "outer_planes_before_relaxing": "S, Ag₂Cu at 1.3 Å, Cu at 1.6 Å, S at 2.7 Å", "on_the_relaxed_bare_face": "each element's outermost atom lies at a depth of 0.0 Å for S, 1.0 Å for Cu and 1.4 Å for Ag", "hse06_gap_eV": 1.13, "r2scan_rvv10_gap_without_spin_orbit_coupling_eV": 0.47, "spin_orbit_coupling_included": true, "bare_ionisation_energy_eV": 5.93, "bare_electron_affinity_eV": 4.8}, "film": {"formula": "BaTiO3", "space_group": "R3m", "lattice_lengths_A": [5.654, 5.654, 6.944], "face": "(11-20)", "cells_in_the_ending": 1, "outer_planes_before_relaxing": "O, BaTiO at 1.4 Å, O₂ at 2.8 Å (the cut goes through a plane of O₂, and leaves it partly filled, with O)", "on_the_relaxed_bare_face": "each element's outermost atom lies at a depth of 0.0 Å for O, 1.0 Å for Ba and 1.3 Å for Ti", "note": "The lattice lengths are the unstrained crystal's, and the bare levels the strained film's.", "hse06_gap_eV": 3.67, "r2scan_rvv10_gap_without_spin_orbit_coupling_eV": 2.6, "spin_orbit_coupling_included": true, "bare_ionisation_energy_eV": 7.27, "bare_electron_affinity_eV": 3.61}, "fit": "3 cells of BaTiO₃(11-20) on 2 of AgCuS(010), with [1-10-1] along [100], in 63.8 Å² and 189 atoms; the film is strained by −1.7% and −4.5% in the plane and +1.7% along its normal", "values": {"valence_offset_eV": -2.32, "conduction_offset_eV": 0.22, "work_of_separation_J_per_m2": 0.9, "shortest_distance_across_A": 2.23, "interface_dipole_eV": -0.98, "alignment": "straddling (type I), with the lower conduction edge in AgCuS and the higher valence edge in AgCuS"}, "standard_errors": {"valence_offset_eV": 0.05, "conduction_offset_eV": 0.05, "interface_dipole_eV": 0.05}, "definitions": {"valence_offset_eV": "The film's valence edge less the substrate's.", "conduction_offset_eV": "The film's conduction edge less the substrate's.", "work_of_separation_J_per_m2": "The energy to part the interface into two relaxed slabs, with the film still strained.", "shortest_distance_across_A": "The shortest distance between an atom of the substrate and one of the film.", "interface_dipole_eV": "How far joining raises the film's levels against the substrate's, from where a common vacuum level puts them.", "standard_errors": "Rough allowances for tied endings, a field in a slab, charge in r²SCAN's bands or a semimetal's gap on the k-mesh. They aren't statistical, and leave out the method's own error."}, "search": ["the learned potential PET-MAD, with D3's dispersion, relaxed 32 placings, and has a work of separation of 0.93 J/m² for this one", "AgCuS ends, before relaxing and in one cell of its face, in S, Ag₂Cu at 1.3 Å, Cu at 1.6 Å, S at 2.7 Å", "BaTiO₃ ends, before relaxing and in one cell of its face, in O, BaTiO at 1.4 Å, O₂ at 2.8 Å (the cut goes through a plane of O₂, and leaves it partly filled, with O)"], "other_endings": [], "bonding": "shortest distance across 2.23 Å (O–Ag, the film's atom first); contacts within 1.17 times their covalent radii and 0.7 Å of both atoms' shortest: O–Ag 4.7 per nm² at 2.23–2.29 Å, Ti–S 1.6 per nm² at 2.94 Å, Ba–S 6.3 per nm² at 3.19–3.30 Å, Ba–Cu 3.1 per nm² at 3.59–3.63 Å", "structure": {"cell_A": [[3.934, 0.0, 0.0], [0.0, 16.225, 0.0], [0.0, 0.0, 57.6]], "symbols": "S Cu Ag Ag Cu S S Cu Ag Ag Cu S S Cu Ag Ag Cu S S Cu Ag Ag Cu S S Cu Ag Ag Cu S S Cu Ag Ag Cu S S Cu Ag Ag Cu S S Cu Ag Ag Cu S S Cu Ag Ag Cu S S Cu Ag Ag Cu S S Cu Ag Ag Cu S S Cu Ag Ag Cu S S Cu Ag Ag Cu S S Cu Ag Ag Cu S O Ba Ti O O O Ba Ti O O O Ba Ti O O O Ba Ti O O O Ba Ti O O O Ba Ti O O O Ba Ti O O O Ba Ti O O O Ba Ti O O O Ba Ti O O O Ba Ti O O O Ba Ti O O O Ba Ti O O O Ba Ti O O O Ba Ti O O O Ba Ti O O O Ba Ti O O O Ba Ti O O O Ba Ti O O O Ba Ti O O O Ba Ti O O", "substrate_atoms": 84, "positions_from_the_learned_potential_A": [[0.01, 6.08, 6.96], [1.98, 6.08, 8.01], [0.01, 4.11, 8.38], [0.01, 16.16, 8.38], [1.97, 2.01, 8.91], [0.0, 2.03, 9.66], [1.97, 6.08, 10.36], [0.01, 6.08, 11.44], [1.97, 4.08, 11.76], [1.97, 16.19, 11.78], [3.93, 2.02, 11.99], [1.97, 2.03, 13.08], [3.93, 6.08, 13.72], [1.97, 6.08, 14.8], [0.0, 4.06, 15.08], [0.0, 0.0, 15.08], [1.97, 2.03, 15.35], [0.0, 2.03, 16.44], [1.97, 6.08, 17.08], [0.0, 6.08, 18.16], [1.97, 4.06, 18.44], [1.97, 0.0, 18.44], [0.0, 2.03, 18.71], [1.97, 2.03, 19.8], [0.0, 6.08, 20.43], [1.97, 6.08, 21.52], [0.0, 4.06, 21.8], [0.0, 0.0, 21.8], [1.97, 2.03, 22.07], [0.0, 2.03, 23.16], [1.97, 6.08, 23.79], [0.01, 6.15, 24.96], [1.98, 4.03, 25.09], [1.95, 0.1, 24.95], [3.93, 2.05, 25.43], [1.96, 2.03, 26.48], [3.8, 6.72, 27.24], [1.83, 5.89, 27.0], [3.81, 4.6, 28.46], [3.86, 0.21, 28.66], [1.92, 2.33, 28.7], [3.89, 2.55, 29.74], [0.01, 14.19, 6.96], [1.98, 14.19, 8.01], [0.01, 12.23, 8.38], [0.01, 8.04, 8.38], [1.97, 10.12, 8.91], [0.0, 10.14, 9.66], [1.97, 14.2, 10.36], [0.01, 14.19, 11.44], [1.97, 12.19, 11.76], [1.97, 8.08, 11.78], [3.93, 10.14, 11.99], [1.97, 10.14, 13.08], [3.93, 14.2, 13.72], [1.97, 14.2, 14.8], [0.0, 12.17, 15.08], [0.0, 8.11, 15.08], [1.97, 10.14, 15.35], [0.0, 10.14, 16.44], [1.97, 14.2, 17.08], [0.0, 14.2, 18.16], [1.97, 12.17, 18.44], [1.97, 8.11, 18.44], [0.0, 10.14, 18.71], [1.97, 10.14, 19.8], [0.0, 14.2, 20.43], [1.97, 14.2, 21.52], [0.0, 12.17, 21.8], [0.0, 8.11, 21.8], [1.97, 10.14, 22.07], [0.0, 10.14, 23.16], [1.97, 14.2, 23.79], [0.01, 14.26, 24.98], [1.96, 12.23, 25.24], [1.96, 8.19, 25.13], [3.92, 10.2, 25.47], [1.95, 10.21, 26.57], [3.86, 14.28, 27.28], [1.89, 15.11, 27.38], [3.91, 12.26, 28.69], [3.92, 7.61, 29.64], [1.94, 10.09, 28.83], [3.91, 10.01, 29.92], [3.9, 16.06, 50.64], [1.93, 14.74, 49.61], [3.89, 1.02, 49.35], [1.94, 1.34, 49.45], [3.9, 16.12, 47.94], [3.9, 2.66, 48.05], [1.92, 1.19, 46.53], [3.86, 3.82, 46.58], [1.95, 14.74, 46.58], [3.91, 2.59, 45.14], [3.9, 16.11, 45.13], [1.91, 14.69, 43.69], [3.85, 1.12, 43.69], [1.96, 1.21, 43.69], [3.91, 16.11, 42.27], [3.9, 2.59, 42.25], [1.91, 1.17, 40.82], [3.85, 3.83, 40.81], [1.96, 14.73, 40.82], [3.91, 2.59, 39.39], [3.9, 16.11, 39.37], [1.91, 14.69, 37.94], [3.85, 1.12, 37.94], [1.96, 1.21, 37.94], [3.91, 16.07, 36.52], [3.91, 2.53, 36.47], [1.91, 1.18, 35.03], [3.84, 3.78, 35.04], [1.96, 14.72, 35.08], [3.91, 2.63, 33.59], [3.91, 16.07, 33.66], [1.93, 14.65, 31.73], [3.88, 1.02, 32.25], [1.94, 1.29, 32.23], [3.9, 16.08, 30.91], [3.9, 10.65, 50.64], [1.93, 9.33, 49.61], [3.89, 11.84, 49.35], [1.94, 12.16, 49.45], [3.9, 10.72, 47.94], [3.9, 13.48, 48.05], [1.92, 12.01, 46.53], [3.86, 14.64, 46.58], [1.95, 9.34, 46.58], [3.91, 13.4, 45.14], [3.9, 10.7, 45.13], [1.91, 9.29, 43.69], [3.85, 11.94, 43.69], [1.96, 12.03, 43.69], [3.91, 10.7, 42.27], [3.9, 13.4, 42.25], [1.91, 11.99, 40.82], [3.85, 14.64, 40.81], [1.96, 9.32, 40.82], [3.91, 13.4, 39.39], [3.9, 10.7, 39.37], [1.91, 9.29, 37.94], [3.85, 11.94, 37.94], [1.96, 12.03, 37.94], [3.91, 10.68, 36.53], [3.91, 13.38, 36.48], [1.91, 12.01, 35.07], [3.82, 14.68, 35.08], [1.95, 9.31, 35.12], [3.91, 13.39, 33.62], [3.91, 10.6, 33.66], [1.93, 9.33, 32.32], [3.88, 12.12, 32.28], [1.95, 11.91, 32.29], [3.91, 13.11, 30.82], [3.9, 5.24, 50.64], [1.93, 3.92, 49.61], [3.89, 6.43, 49.35], [1.94, 6.75, 49.45], [3.9, 5.31, 47.94], [3.9, 8.07, 48.05], [1.92, 6.6, 46.53], [3.86, 9.23, 46.58], [1.95, 3.93, 46.58], [3.91, 8.0, 45.14], [3.9, 5.29, 45.13], [1.91, 3.88, 43.69], [3.85, 6.53, 43.69], [1.96, 6.62, 43.69], [3.91, 5.29, 42.27], [3.9, 8.0, 42.25], [1.91, 6.58, 40.82], [3.85, 9.24, 40.81], [1.96, 3.92, 40.82], [3.91, 8.0, 39.39], [3.9, 5.29, 39.37], [1.91, 3.88, 37.94], [3.85, 6.53, 37.94], [1.96, 6.62, 37.94], [3.91, 5.26, 36.53], [3.91, 7.96, 36.51], [1.92, 6.58, 35.15], [3.86, 9.29, 35.09], [1.96, 3.91, 35.07], [3.91, 8.01, 33.65], [3.91, 5.22, 33.63], [1.92, 3.93, 31.91], [3.87, 6.51, 32.4], [1.95, 6.71, 32.35], [3.92, 5.68, 30.79]], "relaxed_positions_A": [[0.01, 6.08, 6.96], [1.98, 6.08, 8.01], [0.01, 4.11, 8.38], [0.01, 16.16, 8.38], [1.97, 2.01, 8.91], [0.0, 2.03, 9.66], [1.97, 6.08, 10.36], [0.01, 6.08, 11.44], [1.97, 4.08, 11.76], [1.97, 16.19, 11.78], [3.93, 2.02, 11.99], [1.97, 2.03, 13.08], [3.93, 6.08, 13.72], [1.97, 6.08, 14.8], [0.0, 4.06, 15.08], [0.0, 0.0, 15.08], [1.97, 2.03, 15.35], [0.0, 2.03, 16.44], [1.97, 6.08, 17.08], [0.0, 6.08, 18.16], [1.97, 4.06, 18.44], [1.97, 0.0, 18.44], [0.0, 2.03, 18.71], [1.97, 2.03, 19.8], [0.0, 6.08, 20.43], [1.97, 6.08, 21.52], [0.0, 4.06, 21.8], [0.0, 0.0, 21.8], [1.97, 2.03, 22.07], [0.0, 2.03, 23.16], [1.97, 6.08, 23.79], [0.03, 6.17, 24.96], [1.96, 4.05, 25.11], [1.95, 0.09, 24.98], [3.92, 2.05, 25.43], [1.95, 2.05, 26.48], [3.69, 6.67, 27.21], [1.72, 5.86, 27.13], [3.72, 4.58, 28.54], [3.87, 0.15, 28.7], [1.91, 2.33, 28.71], [3.88, 2.5, 29.74], [0.01, 14.19, 6.96], [1.98, 14.19, 8.01], [0.01, 12.23, 8.38], [0.01, 8.04, 8.38], [1.97, 10.12, 8.91], [0.0, 10.14, 9.66], [1.97, 14.2, 10.36], [0.01, 14.19, 11.44], [1.97, 12.19, 11.76], [1.97, 8.08, 11.78], [3.93, 10.14, 11.99], [1.97, 10.14, 13.08], [3.93, 14.2, 13.72], [1.97, 14.2, 14.8], [0.0, 12.17, 15.08], [0.0, 8.11, 15.08], [1.97, 10.14, 15.35], [0.0, 10.14, 16.44], [1.97, 14.2, 17.08], [0.0, 14.2, 18.16], [1.97, 12.17, 18.44], [1.97, 8.11, 18.44], [0.0, 10.14, 18.71], [1.97, 10.14, 19.8], [0.0, 14.2, 20.43], [1.97, 14.2, 21.52], [0.0, 12.17, 21.8], [0.0, 8.11, 21.8], [1.97, 10.14, 22.07], [0.0, 10.14, 23.16], [1.97, 14.2, 23.79], [0.01, 14.25, 24.96], [1.96, 12.22, 25.22], [1.96, 8.21, 25.08], [3.92, 10.2, 25.46], [1.95, 10.19, 26.55], [3.87, 14.24, 27.27], [1.9, 15.01, 27.41], [3.91, 12.24, 28.72], [3.95, 7.57, 29.65], [1.94, 10.09, 28.82], [3.91, 9.98, 29.9], [3.9, 16.05, 50.66], [1.93, 14.73, 49.63], [3.89, 1.01, 49.36], [1.94, 1.33, 49.47], [3.9, 16.12, 47.96], [3.9, 2.65, 48.06], [1.92, 1.18, 46.55], [3.86, 3.81, 46.6], [1.95, 14.74, 46.59], [3.91, 2.58, 45.16], [3.9, 16.1, 45.14], [1.92, 14.69, 43.71], [3.85, 1.12, 43.7], [1.96, 1.2, 43.71], [3.91, 16.1, 42.28], [3.9, 2.58, 42.27], [1.92, 1.17, 40.83], [3.85, 3.82, 40.83], [1.96, 14.72, 40.84], [3.91, 2.58, 39.41], [3.9, 16.1, 39.39], [1.92, 14.69, 37.96], [3.85, 1.12, 37.95], [1.96, 1.2, 37.96], [3.91, 16.06, 36.53], [3.91, 2.53, 36.49], [1.91, 1.17, 35.05], [3.85, 3.79, 35.07], [1.96, 14.71, 35.09], [3.9, 2.63, 33.59], [3.91, 16.08, 33.69], [1.93, 14.64, 31.78], [3.89, 1.02, 32.27], [1.94, 1.28, 32.26], [3.9, 16.07, 30.95], [3.9, 10.64, 50.66], [1.93, 9.32, 49.63], [3.89, 11.83, 49.36], [1.94, 12.15, 49.47], [3.9, 10.71, 47.96], [3.9, 13.47, 48.06], [1.92, 12.0, 46.55], [3.86, 14.63, 46.6], [1.95, 9.33, 46.59], [3.91, 13.4, 45.16], [3.9, 10.69, 45.14], [1.92, 9.28, 43.71], [3.85, 11.93, 43.7], [1.96, 12.02, 43.71], [3.91, 10.69, 42.28], [3.9, 13.4, 42.27], [1.92, 11.98, 40.83], [3.85, 14.64, 40.83], [1.96, 9.32, 40.84], [3.91, 13.4, 39.41], [3.9, 10.69, 39.39], [1.92, 9.28, 37.96], [3.85, 11.93, 37.95], [1.96, 12.02, 37.96], [3.91, 10.67, 36.54], [3.91, 13.37, 36.5], [1.92, 12.0, 35.09], [3.83, 14.68, 35.1], [1.94, 9.3, 35.13], [3.91, 13.38, 33.64], [3.9, 10.6, 33.68], [1.93, 9.32, 32.32], [3.9, 12.11, 32.3], [1.94, 11.9, 32.31], [3.9, 13.11, 30.84], [3.9, 5.24, 50.66], [1.93, 3.91, 49.63], [3.89, 6.42, 49.36], [1.94, 6.74, 49.47], [3.9, 5.3, 47.96], [3.9, 8.06, 48.06], [1.92, 6.59, 46.55], [3.86, 9.22, 46.6], [1.95, 3.92, 46.59], [3.91, 7.99, 45.16], [3.9, 5.29, 45.14], [1.92, 3.87, 43.71], [3.85, 6.52, 43.7], [1.96, 6.61, 43.71], [3.91, 5.28, 42.28], [3.9, 7.99, 42.27], [1.92, 6.57, 40.83], [3.85, 9.23, 40.83], [1.96, 3.91, 40.84], [3.91, 7.99, 39.41], [3.9, 5.29, 39.39], [1.92, 3.87, 37.96], [3.85, 6.52, 37.95], [1.96, 6.61, 37.96], [3.91, 5.25, 36.54], [3.91, 7.95, 36.52], [1.92, 6.58, 35.16], [3.87, 9.28, 35.1], [1.95, 3.9, 35.08], [3.91, 8.01, 33.65], [3.91, 5.22, 33.64], [1.92, 3.92, 31.97], [3.88, 6.51, 32.4], [1.95, 6.7, 32.35], [3.92, 5.66, 30.79]], "largest_force_eV_per_A": 0.029}, "notes_on_the_results": {"warnings": ["The slab of BaTiO₃ carries a field, by which its levels are put 0.34 eV lower at the interface than in its middle. The values are less sure for that.", "BaTiO₃'s bare levels, and so the dipole, are those of its partly filled plane, and may be far from a real surface's. So may the line-up, where the crystals hardly bond.", "The joined cell has rearranged, moving an atom of Ag in AgCuS by 1.3 Å and an atom of O in BaTiO₃ by 2.4 Å, and another search could end elsewhere.", "Alone, the slab of AgCuS has rearranged, moving an atom of Cu by 1.5 Å. Its bare levels are that slab's, and the work is measured against it."]}, "run_times": ["structure search with the learned potential PET-MAD and D3 (189 atoms): 442 s on 16 vCPUs (Intel Xeon).", "r²SCAN+rVV10 potentials and edges of a bulk crystal in our DFT code, 2 runs (5 to 6 atoms): 8 to 9 s each on 16 vCPUs (AMD EPYC, Intel Xeon).", "HSE06 band edges of a bulk crystal in our DFT code, 2 runs (5 to 6 atoms): 6 to 13 s each on 16 vCPUs (AMD EPYC).", "r²SCAN+rVV10 relaxation of a slab in our DFT code, 3 runs (84 to 189 atoms): 108 to 1,148 s each on 16 vCPUs (AMD EPYC, Intel Xeon).", "r²SCAN+rVV10 single point of a slab in our DFT code, 3 runs (84 to 189 atoms): 84 to 532 s each on 16 vCPUs (AMD EPYC)."]}